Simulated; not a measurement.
{"material": "R-3m SrNiF₆(10-10) on P-3m1 GeSb₄Te₇(0001)", "family": "junctions of semiconductors and insulators", "design": {"substrate": "GeSb4Te7", "film": "SrNiF6", "fit": 1}, "method": "Our DFT code. r²SCAN+rVV10 with PAW at 480 eV and a dipole correction, on two stoichiometric slabs that meet at one interface, in vacuum. A metal's slab is about 12 Å thick, and another's about 18 to 22 Å, or less in the densest crystals. The learned potential PET-MAD, with D3, thins the strained film, relaxes each slab's far face, and searches the placings of a few stored endings. It moves a magnetic metal, and some other magnets, only as a whole, and those thin as a usual metal does. For up to three pairs of endings, DFT then relaxes up to 6 Å on each side of the interface, with the rest of the film rigid, and the same atoms of each slab alone. The values are those of the pair with the highest work of separation less the cost of its two cuts, which is the potential's less what the bare slabs gain in DFT. Band edges are the unstrained bulk crystals' in HSE06, plus spin–orbit shifts from r²SCAN in VASP where an element is as heavy as Cu (in a magnet, only with Se, Br, Te or I). They are lined up by the atoms' potentials in each slab's middle, and followed to the interface along any field there. Where a metal's carriers enter r²SCAN's own bands, they are read just behind the relaxed atoms. The crystals were relaxed once beforehand in VASP's r²SCAN+rVV10, and PET-MAD ranked their faces.", "check_against_measurements": {"summary": "The valence offsets were compared with published measurements on 103 pairs, whatever face was measured, and the conduction offsets on 40, many of them derived from measured gaps. They were 0.91 and 0.93 eV off (root mean square). Half of the valence offsets were within 0.38 eV, but 19 missed by over 1 eV, and the worst by 3.9 eV. Sorted afterwards, those with a face that is said to be made neutral by a partly filled plane, or with a warning of a field, did no better than predicting no change, and those with a gap of over 6 eV were about 1.2 eV off. The work and the dipole are unchecked. About a fifth of the library was added after this comparison: most of its magnets, ordered alloys and semimetals, every crystal of over 24 atoms, and those with Pr, Nd or a noble gas.", "properties": {"valence offset": {"bar": "missed, with a mean error in a change of 0.92 eV, against a bar of 0.35 and 1.76 for predicting no change", "least_change_taken_as_resolved": "0.95 eV"}, "conduction offset": {"bar": "missed, with a mean error in a change of 0.70 eV, against a bar of 0.35 and 1.42 for predicting no change", "least_change_taken_as_resolved": "0.95 eV"}}}, "no_result": "The band edges of bulk GeSb₄Te₇ couldn't be calculated, so no DFT was run on the interface. The electrons did not reach self-consistency.", "run_times": ["r²SCAN+rVV10 potentials and edges of a bulk crystal in our DFT code, 2 runs (8 to 12 atoms): 7 to 17 s each on 16 vCPUs (AMD EPYC).", "HSE06 band edges of a bulk crystal in our DFT code, 2 runs (8 to 12 atoms): 7 to 36 s each on 16 vCPUs (AMD EPYC).", "structure search with the learned potential PET-MAD and D3 (216 atoms): 776 s on 16 vCPUs (AMD EPYC)."]}